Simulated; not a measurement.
{"property": "nucleation of a metal on a surface: a small cluster, flat against heaped", "metal": "Zn", "atoms": 4, "substrate": "bare GaN(10-10)", "series": ["Zn clusters on bare GaN(10-10), by the number of atoms", "Clusters of 4 atoms on bare GaN(10-10), by the metal", "Clusters of 4 Zn atoms, by the substrate"], "slab": "The slab was cut from the bulk crystal, with 4 bilayers and a bare, relaxed back. The lowest 2 are held. Its cell has 96 atoms.", "method": "Plane-wave PAW DFT, with a dipole correction, a 2×2 k-mesh and 0.03 eV of Gaussian smearing, from which the energies are extrapolated to none. r²SCAN+rVV10 (cutoff 510 eV) chose the structures. PBEsol (510 eV) and rev-vdW-DF2 (510 eV) relaxed those again wherever they give a value, with no wider search. All are on r²SCAN+rVV10's lattice. HSE06+D3(BJ) (510 eV) gives single points on r²SCAN+rVV10's structures. In the DFT code each final energy had a search for lower electronic states with collinear spins, which doesn't try every magnetic order. There is no spin–orbit, zero-point or thermal term, and no vibrations were calculated. The free atom is in each method's lowest state, which needn't be the real atom's.", "search": "The learned potentials PET-MAD-S v1.6.0 and PET-OMat-S v1.0.0 (with D3) and a third one relaxed 470 random, grown and altered starts, and any that split or came within 4.3 Å of its periodic image was dropped. r²SCAN+rVV10 at 450 eV on a 1×1 k-mesh shifted off Γ began to relax 18 of their low structures, and went on with 7, of which 3 had the full settings. A potential also chose some of the relaxations' steps, but every structure here ends on DFT's own forces (at most 0.06 eV/Å, or 0.08 in the other relaxed methods).", "definitions": "A cluster is heaped if an atom sits on top of others, or stands over 1.2 Å above one and clearly further from the slab, so an upright one counts. Any other is called flat, and can be tilted, puckered or even three-dimensional. Either may be a saddle. One under which a bond of the slab has parted counts apart, as reacted. Reactions, alloying and defects weren't searched for. But for their difference, the energies are of the lower of flat and heaped, and a positive binding is a gain.", "known_errors": "This method missed our own marks against measurements. In r²SCAN+rVV10, dimers' binding on metals had a median error of 47% (0.09 eV; always guessing the measured median gives 34%), too strong in 6 of 14, with the right sign in 10 of 11 changes over 0.1 eV. Lone atoms' binding, nearly all on metals, had a median error of 26% (0.53 eV; always guessing the measured median gives 15%), too strong in 21 of 26, with the right sign in 48 of 62 changes over 0.1 eV. Whether the flat cluster of six is the lower gave the observed wetting in 50 of 59 pairs, and wrongly said 'wets' in 9 and 'does not wet' in 0, while guessing that metals alone are wetted gets 50. No nitride, silica or passivated face was among these. A search of twice the effort from another seed, on 25 random pairs of this sort, ended over 0.1 eV lower for 8 of 129 structures and as much higher for 1 (by at most 1.2 eV, or 11% of that one's binding against free atoms). It found 6 forms that the first hadn't, and missed 3. With a denser mesh (and a metal one layer thicker) or a wider sheet, the binding per atom of 12 clusters of four against free atoms moved by at most 0.09 eV (2%). Heaped less flat moved by at most 0.11 eV (10% of its mean size), but for one case whose new search missed the lowest heap, by 2.0 eV.", "energies_eV": {"heaped less flat, for the whole cluster (positive if flat is lower)": {"r²SCAN+rVV10": 0.9, "PBEsol": 0.77, "rev-vdW-DF2": 0.59, "HSE06+D3(BJ)": 0.93}, "binding per atom, against lone adatoms": {"r²SCAN+rVV10": 0.15, "PBEsol": 0.17, "rev-vdW-DF2": 0.07, "HSE06+D3(BJ)": 0.12}, "binding of the last atom, against a lone adatom": {"r²SCAN+rVV10": 0.46, "PBEsol": 0.46, "rev-vdW-DF2": 0.19}, "energy per atom over the bulk metal": {"r²SCAN+rVV10": 0.34, "PBEsol": 0.39, "rev-vdW-DF2": 0.19}, "binding per atom, against free atoms": {"r²SCAN+rVV10": 1.35, "PBEsol": 1.19, "rev-vdW-DF2": 0.92, "HSE06+D3(BJ)": 1.22}, "binding against two clusters, of 2 and 2 atoms": {"r²SCAN+rVV10": 0.69, "PBEsol": 0.63, "rev-vdW-DF2": 0.42, "HSE06+D3(BJ)": 0.68}}, "agreement_on_the_sign": {"heaped less flat, for the whole cluster (positive if flat is lower)": "all 4 methods agree", "binding per atom, against lone adatoms": "all 4 methods agree"}, "structures_in_r²SCAN+rVV10": {"surface_cell_ang": [[10.85, 0.0], [-4.94, 9.09]], "flat": {"shape": "planar", "raised_atoms": 0, "distances_between_neighbours_ang": [2.44, 2.44, 2.49], "each_atom's_nearest_in_the_slab_ang": ["N 2.02", "N 1.92", "Ga 2.51", "N 2.12"], "heights_over_the_clean_slab's_highest_atom_but_H_ang": [1.87, 1.54, 2.19, 1.66], "largest_move_of_a_slab_atom_but_H_ang": 0.52, "bader_charge_e": 1.01, "atoms'_Hirshfeld_moments_muB": [0.0, 0.0, 0.0, 0.0], "moment_of_the_cell_muB": 0.0, "highest_filled_and_lowest_empty_level_on_the_mesh_from_the_vacuum_eV": [-4.5, -3.55], "binding_within_the_cluster_lifted_off_and_frozen_eV": 0.13, "binding_of_that_frozen_cluster_to_the_slab_eV": 5.27, "distance_to_its_periodic_image_ang": 5.1, "atoms_from_its_middle_ang": ["Zn 0.47 1.75 0.06", "Zn 0.41 -2.90 -0.28", "Zn 1.08 -0.64 0.37", "Zn -1.96 1.80 -0.15"], "nearest_slab_atoms_ang": ["N 0.77 -4.08 -1.76", "N 1.06 2.01 -1.85", "N -1.70 0.51 -1.81", "Ga -3.25 3.31 -1.58", "Ga 2.00 0.31 -1.76", "Ga -0.82 -1.13 -1.92", "Ga 1.87 -2.76 -2.71", "Ga -0.61 1.82 -2.75", "Ga -0.94 -4.30 -2.65", "N -1.58 3.50 -2.73", "N 0.92 -1.04 -2.73", "Ga -3.43 0.30 -2.64", "N -1.86 -2.56 -2.69"]}, "heaped": {"shape": "planar", "raised_atoms": 1, "distances_between_neighbours_ang": [2.48, 2.5, 2.85, 3.33], "each_atom's_nearest_in_the_slab_ang": ["N 3.88", "N 2.01", "N 2.07", "N 2.04"], "heights_over_the_clean_slab's_highest_atom_but_H_ang": [3.43, 1.57, 1.62, 1.55], "largest_move_of_a_slab_atom_but_H_ang": 0.36, "bader_charge_e": 0.86, "atoms'_Hirshfeld_moments_muB": [0.0, 0.0, 0.0, 0.0], "moment_of_the_cell_muB": 0.0, "highest_filled_and_lowest_empty_level_on_the_mesh_from_the_vacuum_eV": [-4.49, -3.32], "binding_within_the_cluster_lifted_off_and_frozen_eV": 0.45, "binding_of_that_frozen_cluster_to_the_slab_eV": 4.05, "distance_to_its_periodic_image_ang": 6.1, "atoms_from_its_middle_ang": ["Zn 1.11 0.37 1.39", "Zn 2.43 1.36 -0.47", "Zn -0.51 -0.19 -0.43", "Zn -3.03 -1.54 -0.49"], "nearest_slab_atoms_ang": ["N 3.05 0.22 -2.01", "N -2.51 -2.81 -2.00", "N 0.25 -1.29 -2.01", "Ga -4.11 0.12 -1.98", "Ga 1.46 3.12 -1.94", "Ga -1.31 1.62 -2.01", "Ga -1.46 -1.47 -2.96", "Ga 1.33 0.06 -2.93", "Ga 4.20 1.56 -2.90", "Ga -4.27 -3.05 -2.87", "N -2.38 0.23 -2.94", "N 3.21 3.24 -2.94", "N 0.43 1.75 -2.94", "N -5.15 -1.29 -2.93"]}}, "states_in_HSE06+D3(BJ)": {"flat": {"moment_of_the_cell_muB": 0.0, "highest_filled_and_lowest_empty_level_on_the_mesh_from_the_vacuum_eV": [-4.48, -3.12]}, "heaped": {"moment_of_the_cell_muB": 0.0, "highest_filled_and_lowest_empty_level_on_the_mesh_from_the_vacuum_eV": [-4.5, -2.93]}, "clean slab": {"band_edges_from_the_vacuum_on_a_2x2_mesh_through_Gamma_eV": [-6.27, -3.46]}, "D3's_part_of_heaped_less_flat_which_can_jump_with_coordination_eV": 0.09}, "lone_adatom": {"binding_against_the_free_atom_eV": {"r²SCAN+rVV10": 1.2, "PBEsol": 1.03, "rev-vdW-DF2": 0.84, "HSE06+D3(BJ)": 1.1}, "in_r²SCAN+rVV10": {"each_atom's_nearest_in_the_slab_ang": ["N 2.02"], "heights_over_the_clean_slab's_highest_atom_but_H_ang": [1.53], "largest_move_of_a_slab_atom_but_H_ang": 0.36, "bader_charge_e": 0.33, "atoms'_Hirshfeld_moments_muB": [0.0], "moment_of_the_cell_muB": 0.0, "highest_filled_and_lowest_empty_level_on_the_mesh_from_the_vacuum_eV": [-5.16, -3.6]}}, "free_atom's_unpaired_electrons": {"r²SCAN+rVV10": 0.0, "PBEsol": 0.0, "rev-vdW-DF2": 0.0, "HSE06+D3(BJ)": 0.0}, "bulk_metal_cohesive_energy_eV": {"r²SCAN+rVV10": 1.69, "PBEsol": 1.58, "rev-vdW-DF2": 1.1}, "clean_slab_in_r²SCAN+rVV10": {"band_edges_from_the_vacuum_on_a_2x2_mesh_through_Gamma_eV": [-5.87, -3.91]}, "other_runs": "Those of the lone adatom, the clean slab and the other references are in this pair's record of two atoms, and each smaller cluster's in its own.", "run_times": ["relaxations with a learned potential, and not DFT, 5 runs (100 atoms): 1 to 13 s each on one shared H100.", "search for a cluster's structures on the learned potential PET-MAD-S v1.6.0 (100 atoms): 540 s on 8 vCPUs (AMD EPYC).", "search for a cluster's structures on the learned potential PET-OMat-S v1.0.0 (100 atoms): 395 s on 8 vCPUs (AMD EPYC).", "r²SCAN+rVV10 points of a first look at a cluster, in the DFT code, 8 runs (100 atoms): 11 s each on one H100.", "r²SCAN+rVV10 points of a first look at a cluster (first steps chosen on PET-OMat-S v1.0.0, corrected to them), in the DFT code, 5 runs (100 atoms): 16 to 20 s each on one H100.", "r²SCAN+rVV10 points of a first look at a cluster (first steps chosen on PET-MAD-S v1.6.0, corrected to them), in the DFT code, 5 runs (100 atoms): 19 to 21 s each on one H100.", "r²SCAN+rVV10 points that relax a cluster (first steps chosen on PET-OMat-S v1.0.0, corrected to them), in the DFT code, 2 runs (100 atoms): 14 to 17 s each on one H100.", "r²SCAN+rVV10 points that relax a cluster, in the DFT code, 3 runs (100 atoms): 8 to 9 s each on one H100.", "r²SCAN+rVV10 points that relax a cluster (first steps chosen on PET-MAD-S v1.6.0, corrected to them), in the DFT code, 2 runs (100 atoms): 19 to 28 s each on one H100.", "r²SCAN+rVV10 points that relax a cluster, with the search for lower states (first steps chosen on PET-OMat-S v1.0.0, corrected to them), in the DFT code, 2 runs (100 atoms): 21 to 26 s each on one H100.", "r²SCAN+rVV10 points that relax a cluster, with the search for lower states, in the DFT code (100 atoms): 20 s on one H100.", "PBEsol points that relax a cluster, with the search for lower states (first steps chosen on PET-OMat-S v1.0.0, corrected to them), in the DFT code, 2 runs (100 atoms): 20 to 22 s each on one H100.", "rev-vdW-DF2 points that relax a cluster, with the search for lower states (first steps chosen on PET-OMat-S v1.0.0, corrected to them), in the DFT code, 2 runs (100 atoms): 21 to 24 s each on one H100.", "HSE06+D3(BJ) single point of a cluster on its slab, with the search for lower states, in the DFT code, 2 runs (100 atoms): 43 to 44 s each on one H100.", "r²SCAN+rVV10 single points of a cluster lifted off its slab, with the search for lower states, in the DFT code, 2 runs (4 atoms): 9 to 10 s each on one H100."]}